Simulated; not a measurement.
{"formula": "Pd12Au6Al", "space_group": "R-3", "property": "orbital make-up of the electronic states", "method": {"name": "r²SCAN, with Löwdin's projections of the states", "program": "our DFT code", "known_error": "In our tests on 61 crystals, our DFT code and VASP agreed within 0.05 eV on a centre and 1 point on a share nine times in ten, but another choice of orbitals often changes a share by 10 to 60% of itself, and typically moves a centre by 0.1 eV, or by 0.3 for an early metal's d and 0.7 for a metal's p."}, "notes": ["Our DFT code projects the states on free atoms' orbitals, made orthogonal by Löwdin's method, and our own script averages over energy, so counts and shares are approximate.", "A shell's centre is the mean energy of the middle 80% of its filled states, over all its element's atoms, and its marks are the means around their 10% and 90% points. Its count includes its share of the bonds, so a formally empty shell has one too.", "Energies are from the Fermi level, and states are counted down to −12 eV, or −17 for Al 3p. A shell may have gaps between its marks, so its centre is a mean and needn't be a level. Weight in a distant band can pull a mark far out, and the centre too.", "Densities of states are of both spins, and are converged to about 5%, except beside narrow peaks and in dips. Those at the Fermi level are averaged over about 0.1 eV, so beside a steep edge they take in its tail.", "The rest of the states lies in shells that aren't named, such as most elements' outer s, or in no orbital, as between the atoms. Most metals' empty p shells aren't projected on, so their neighbours' counts and shares take in part of that weight.", "These states are calculated without spin–orbit coupling, which would split Au 5d."], "values": {"filled_shells": {"Pd 4d": {"electrons_per_atom": 9.4, "centre_eV": -2.28, "lower_mark_eV": -4.7, "upper_mark_eV": -0.5}, "Au 5d": {"electrons_per_atom": 9.7, "centre_eV": -4.04, "lower_mark_eV": -5.6, "upper_mark_eV": -1.4}, "Al 3p": {"electrons_per_atom": 1.9, "centre_eV": -3.75, "lower_mark_eV": -5.6, "upper_mark_eV": -1.4}}, "states_at_the_fermi_level_per_eV_per_atom": 0.74, "mean_states_per_eV_per_atom_in_ranges_from_the_fermi_level": {"−1.5 to 0 eV": 1.62, "−0.3 to 0 eV": 1.15, "0 to 0.3 eV": 0.43, "0 to 1.5 eV": 0.31}, "shares_at_the_fermi_level_percent": {"Pd 4d": 83, "Au 5d": 7, "Al 3p": 1, "the rest": 9}, "states_at_the_fermi_level_per_eV_per_atom_of_its_element": {"Pd 4d": 0.98, "Au 5d": 0.17, "Al 3p": 0.16}}, "structure": {"cell": {"a": 12.236, "c": 6.872}, "sites": [["Pd", "18f", 0.0174, 0.1371, 0.6721], ["Pd", "18f", 0.0761, 0.5628, 0.6653], ["Au", "18f", 0.0338, 0.2795, 0.3369], ["Al", "3a", 0, 0, 0]], "relaxed_in": "r²SCAN", "starting_structure": "a guess, made by putting other elements into a known structure and scaling its cell"}, "ground_state": {"method": "r²SCAN", "program": "our DFT code", "energy_above_hull_meV_per_atom": 13, "magnetic_order": "none"}, "notes_on_the_results": {"notes": ["Within 1.5 eV of the Fermi level the density of states, per eV and atom and averaged over about 0.1 eV, is highest (1.97) at −0.80 eV. Within 1.5 eV of the Fermi level it is lowest (0.22) at +1.15 eV."]}, "run_times": {"this_property": ["Our DFT code, r²SCAN single point with density of states (19 atoms, 6×6×6 k-mesh, 12×12×12 k-mesh for the density of states): 2.8 min on 16 vCPUs (Intel Xeon)."]}}